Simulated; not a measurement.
{"property": "local vibrational modes of a defect", "host": "wurtzite AlN", "formula": "AlN", "defect": "C on a site of Al", "symbol": "C_Al", "charge": "-1", "space_group_of_the_host": "P6_3mc", "series": ["Local modes of an atom on a site of Al in wurtzite AlN", "Local modes of C_Al in wurtzite AlN, by charge", "Local modes of C_Al(-1) across hosts"], "method": "Every value is calculated by DFT, and not measured, in the plane-wave PAW program VASP 6.6.1, and is in the meta-GGA r²SCAN unless it's under another method's name. The cell has 72 sites, on the lattice of r²SCAN in our DFT code, with one mean-value k-point, a cutoff of 500 eV and the PAW files Al, C_GW_new and N_GW_new. Its charge has a uniform background, and its forces no correction for that. Each run began with a rough one in PBEsol, from neutral atoms, whose mismatch in charge can set off a BRMIX warning there. The form and spin that it starts from were the lowest at this charge in HSE06, in a search of many sites, shapes and spins in our DFT code, in which this charge is stable for some Fermi levels. That leaves out states whose carrier spreads into the host's bands. Such a search misses a lower form in about 4% of cases. r²SCAN relaxed that start, and moved the light atom (C#1) by ±0.02 Å along three axes. The other force constants began as the perfect supercell's in r²SCAN, with guessed springs for new bonds. Those that a local mode needs were then calculated, by further moves along it, until at least 95% of it lay along calculated moves. That analysis is by our own code. To compare methods, the screened hybrid HSE06 and the GGAs PBEsol and RPBE were each set to relax the defect in that cell, and to move one light atom there along its stiffest axis. All keep that one lattice. Each method's own would change its values. There is no dispersion term, spin–orbit coupling, temperature or zero-point expansion of the lattice.", "lab_check": "For modes of heavier atoms, r²SCAN passed a check against 45 measured lines in semiconductors, with none in an oxide. It found no mode for one. Its harmonic values of the rest were 2.0% off on average and 9% at worst, and its changes between defects in one host were 8% off, with the right sign in 269 of the 270 that were over 3%. HSE06 was about 2% off, and PBEsol and RPBE 3 to 4% too low. Over both H and heavier atoms, 45 isotope shifts were 4.6% off. Most of the measured lines were read in abstracts, reviews and tables, and no mode in a gap of the host's bands was among them.", "known_error": "In 95 defects in oxides, nitrides and other crystals with wide gaps, a cell of about twice this size changed local modes by 0.5% on average and 2.6% at most, but for one that relaxed otherwise. A 2×2×2 k-mesh changed those of about 120 defects by 0.2% on average and 3% at most. Harder PAW files at 950 eV changed 115 defects' modes by 0.5% on average and 7% at most. Moving every atom changed three defects' by at most 0.2%. A mode near a band's edge can count as local in one cell and not in another, and one can be missed if it's weakly localised, above all in a gap, or if it lies mostly on a displaced neighbour. Under 1,000 cm⁻¹ HSE06's values, which come from its forces, are now and then rough. ", "definitions": "A local mode here lies outside the perfect crystal's phonon bands (over 1% above their top, or in a gap and 2.5% clear of them), and has at least 30% of its kinetic energy on the light atoms and their neighbours. The defect's other atoms may have modes of their own, which are given apart, and only where they were calculated and lie over 2% above the bands. The point group is that of the atoms within about 3 Å of the defect, to 0.05 Å. Modes that it makes degenerate are given as one, at their mean, since the cell's shape and its k-points can split them, and can lower the point group too. Wavenumbers are harmonic unless they're called anharmonic, and are for each element's commonest isotope. Whether a mode shows in infrared absorption or Raman scattering isn't calculated. A light atom's force constants and own wavenumbers are with every other atom held, along its three principal axes, and aren't lines of a spectrum. Its quartiles are those of the wavenumbers among which its kinetic energy along that axis is shared once all atoms move. Inside the host's bands these are rough, since they rest mostly on the perfect crystal's force constants, and are no sharp lines. A small v is a vacancy.", "structure_in_r²SCAN": {"shape": "One C lies 0.99 Å from a 4-fold site of Al, with 3 N at 1.58 to 1.60 Å and 2 Al at 2.22 to 2.23 Å.", "point_group": "Cs", "atoms_Å": {"C#1": "0.000 0.000 0.000", "N#2": "-0.668 -0.386 1.378", "N#3": "-0.784 1.131 -0.817", "N#4": "0.593 -1.242 -0.818", "Al#5": "0.785 2.068 -0.229", "Al#6": "2.191 -0.358 -0.232"}, "largest_force_left_eV/Å": 0.004}, "electrons_in_r²SCAN": {"net_spin_μB": 0, "least_gap_within_one_spin_at_the_k_point_eV": 3.33, "energies_of_other_net_spins_above_it_unrelaxed_eV": {"2 μB": 3.26}}, "top_of_the_host's_phonon_bands_in_r²SCAN": "898 cm⁻¹, from the force constants of a perfect cell of 160 sites. Those lack the long-range field of the longest longitudinal optical waves, which may lie higher, or in a gap. Without that field a gap among the optical bands can also close, and a mode in it then isn't listed.", "local_modes": "In r²SCAN none was found about C#1, whose motion is shared among the host's own modes, or only weakly localised.", "light_atoms_in_r²SCAN": [{"atom": "C#1", "neighbours_Å": {"N#2": 1.579, "N#3": 1.6, "N#4": 1.601, "Al#5": 2.223, "Al#6": 2.232}, "principal_axes": [{"axis": "-0.86 -0.51 -0.03", "force_constant_eV/Å²": 22.3, "own_wavenumber_cm⁻¹": 711, "quartiles_cm⁻¹": [580, 780, 800]}, {"axis": "-0.02 -0.03 1.00", "force_constant_eV/Å²": 18.1, "own_wavenumber_cm⁻¹": 641, "quartiles_cm⁻¹": [550, 620, 760]}, {"axis": "-0.51 0.86 0.02", "force_constant_eV/Å²": 15.6, "own_wavenumber_cm⁻¹": 594, "quartiles_cm⁻¹": [460, 530, 740]}]}], "own_wavenumber_of_C#1_along_its_stiffest_axis": {"by_method_cm⁻¹": {"r²SCAN": 711, "HSE06": 719, "PBEsol": 674, "RPBE": 687, "r²SCAN with harder PAW files at 950 eV": 711}, "methods'_range_as_%_of_their_mean": 6.4}, "bonds_by_method_Å": {"mean from C#1 to N#2, N#3 and N#4": {"r²SCAN": 1.594, "HSE06": 1.574, "PBEsol": 1.565, "RPBE": 1.58, "r²SCAN with harder PAW files at 950 eV": 1.594}}, "host_crystal": {"primitive_cell_Å": ["3.1071 0.0000 0.0000", "-1.5536 2.6908 0.0000", "0.0000 0.0000 4.9789"], "supercell_matrices": {"72 sites": [[-3, -1, -1], [3, 1, -1], [0, -3, 1]]}}, "run_times": ["r²SCAN relaxation, force constants and local modes, in VASP, in the small cell (72 atoms): 4,377 s on 16 vCPUs (AMD EPYC).", "HSE06 relaxation and displacements, in VASP, in the small cell (72 atoms): 597 s on 16 vCPUs (AMD EPYC).", "PBEsol relaxation and displacements, in VASP, in the small cell (72 atoms): 186 s on 16 vCPUs (AMD EPYC).", "RPBE relaxation and displacements, in VASP, in the small cell (72 atoms): 137 s on 16 vCPUs (AMD EPYC).", "r²SCAN relaxation and displacements, in VASP, in the small cell, with harder PAW files at 950 eV (72 atoms): 475 s on 16 vCPUs (AMD EPYC).", "r²SCAN single point at another spin, in VASP, in the small cell (72 atoms): 86 s on 16 vCPUs (AMD EPYC)."]}